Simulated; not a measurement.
{"material": "P4/nmm PbClF(001) on P4/nmm PrOI(001)", "family": "junctions of semiconductors and insulators", "design": {"substrate": "PrOI", "film": "PbClF", "fit": 1}, "method": "One abrupt interface between two stoichiometric slabs in vacuum, at 0 K, with the film strained to the substrate. Indices are on the axes of each space group's standard setting. Each crystal was relaxed beforehand in r²SCAN+rVV10 in VASP. The learned potential PET-MAD ranked its faces and endings, and with D3 chose the arrangement, and but for magnetic metals and some other magnets set the film's thinning and inner displacements and each slab's far face, which DFT holds as they are. r²SCAN+rVV10 in our DFT code (PAW, 480 eV, dipole correction) relaxed up to 6 Å on each side of the interface, and the same atoms of each slab alone, for up to three pairs of endings. The values are those of the pair with the highest work of separation less the cost of its two cuts, which is the potential's less what the bare slabs gain in DFT. Band edges are those of the unstrained bulk crystals in HSE06, plus any spin–orbit shift, lined up by the atoms' potentials in each slab's middle, and followed to the interface along any field there. The spin–orbit shifts of PbClF are HSE06's own, on that build. They're how far the whole zone's edges move, against the mean potential, when the coupling is turned on. The spin–orbit shifts of PrOI are from r²SCAN in VASP.", "check_against_measurements": {"summary": "The valence offsets were compared with published measurements on 103 pairs, whatever face was measured, and the conduction offsets on 40, many of them derived from measured gaps. They were 0.91 and 0.93 eV off (root mean square). Half of the valence offsets were within 0.38 eV, but 19 missed by over 1 eV, and the worst by 3.9 eV. Sorted afterwards, those with a face that is said to be made neutral by a partly filled plane, or with a warning of a field, did no better than predicting no change, and those with a gap of over 6 eV were about 1.2 eV off. The work and the dipole are unchecked. About a fifth of the library was added after this comparison: most of its magnets, ordered alloys and semimetals, every crystal of over 24 atoms, and those with Pr, Nd or a noble gas.", "properties": {"valence offset": {"bar": "missed, with a mean error in a change of 0.92 eV, against a bar of 0.35 and 1.76 for predicting no change", "least_change_taken_as_resolved": "0.95 eV"}, "conduction offset": {"bar": "missed, with a mean error in a change of 0.70 eV, against a bar of 0.35 and 1.42 for predicting no change", "least_change_taken_as_resolved": "0.95 eV"}}}, "warnings": ["The 4f electrons of Pr are held in the core, as for a trivalent atom, by pslibrary's PAW files with an added f projector that was set by agreement with VASP.", "In real PrOI, 4f levels can lie inside this gap, which may then be narrower by over 1 eV, with a higher valence edge, and neither code has them.", "Nothing tests how far the two crystals would react in time, or whether this interface could be grown. Other faces, endings or oxygen contents can give very different values."], "caution": "Some of these results are doubtful; see the notes after them.", "substrate": {"formula": "PrOI", "space_group": "P4/nmm", "lattice_lengths_A": [4.105, 4.105, 9.232], "face": "(001)", "cells_in_the_ending": 1, "outer_planes_before_relaxing": "I, Pr at 1.9 Å", "on_the_relaxed_bare_face": "each element's outermost atom lies at a depth of 0.0 Å for I, 1.9 Å for Pr and 3.1 Å for O", "hse06_gap_eV": 4.32, "r2scan_rvv10_gap_without_spin_orbit_coupling_eV": 4.03, "spin_orbit_coupling_included": true, "bare_ionisation_energy_eV": 6.77, "bare_electron_affinity_eV": 2.45}, "film": {"formula": "PbClF", "space_group": "P4/nmm", "lattice_lengths_A": [4.088, 4.088, 7.194], "face": "(001)", "cells_in_the_ending": 1, "outer_planes_before_relaxing": "Cl, Pb at 1.0 Å, F₂ at 2.5 Å", "on_the_relaxed_bare_face": "each element's outermost atom lies at a depth of 0.0 Å for Cl, 1.1 Å for Pb and 2.5 Å for F", "note": "The lattice lengths are the unstrained crystal's, and the bare levels the strained film's.", "hse06_gap_eV": 4.19, "r2scan_rvv10_gap_without_spin_orbit_coupling_eV": 3.88, "spin_orbit_coupling_included": true, "bare_ionisation_energy_eV": 8.15, "bare_electron_affinity_eV": 3.96}, "fit": "1 cell of PbClF(001) on 1 of PrOI(001), with [010] along [100], in 16.8 Å² and 30 atoms; the film is strained by +0.4% and +0.4% in the plane and −0.4% along its normal", "values": {"valence_offset_eV": -0.88, "conduction_offset_eV": -1.01, "work_of_separation_J_per_m2": 0.34, "shortest_distance_across_A": 3.67, "interface_dipole_eV": 0.51, "alignment": "staggered (type II), with the lower conduction edge in PbClF and the higher valence edge in PrOI"}, "standard_errors": {}, "definitions": {"valence_offset_eV": "The film's valence edge less the substrate's.", "conduction_offset_eV": "The film's conduction edge less the substrate's.", "work_of_separation_J_per_m2": "The energy to part the interface into two relaxed slabs, with the film still strained.", "shortest_distance_across_A": "The shortest distance between an atom of the substrate and one of the film.", "interface_dipole_eV": "How far joining raises the film's levels against the substrate's, from where a common vacuum level puts them."}, "search": ["the learned potential PET-MAD, with D3's dispersion, relaxed 32 placings, and has a work of separation of 0.35 J/m² for this one", "PrOI ends, before relaxing and in one cell of its face, in I, Pr at 1.9 Å", "PbClF ends, before relaxing and in one cell of its face, in Cl, Pb at 1.0 Å, F₂ at 2.5 Å", "the potential has no spin, and was given La in place of Pr"], "other_endings": [], "bonding": "shortest distance across 3.67 Å (Pb–I, the film's atom first); contacts within 1.17 times their covalent radii and 0.7 Å of both atoms' shortest: none", "structure": {"cell_A": [[4.105, 0.0, 0.0], [0.0, 4.105, 0.0], [0.0, 0.0, 51.2]], "symbols": "I Pr O O Pr I I Pr O O Pr I Cl Pb F F Pb Cl Cl Pb F F Pb Cl Cl Pb F F Pb Cl", "substrate_atoms": 12, "positions_from_the_learned_potential_A": [[2.05, 4.1, 6.84], [0.0, 2.05, 8.77], [0.0, 4.1, 9.98], [2.06, 2.05, 9.98], [2.05, 0.0, 11.2], [0.0, 2.05, 13.08], [2.05, 0.0, 16.2], [0.0, 2.05, 18.08], [0.0, 0.0, 19.29], [2.06, 2.05, 19.29], [2.05, 0.0, 20.5], [0.0, 2.06, 22.36], [4.1, 2.07, 44.36], [2.04, 0.0, 43.29], [4.1, 0.01, 41.81], [2.05, 2.07, 41.8], [4.1, 2.06, 40.33], [2.05, 0.01, 39.27], [4.1, 2.06, 37.14], [2.05, 0.01, 36.09], [4.1, 0.01, 34.62], [2.05, 2.06, 34.62], [4.1, 2.06, 33.14], [2.05, 0.01, 32.1], [4.1, 2.06, 29.97], [2.05, 0.01, 28.91], [4.1, 0.01, 27.44], [2.05, 2.06, 27.43], [4.09, 2.06, 25.94], [2.05, 0.01, 24.88]], "relaxed_positions_A": [[2.05, 4.1, 6.84], [0.0, 2.05, 8.77], [0.0, 4.1, 9.98], [2.06, 2.05, 9.98], [2.05, 0.0, 11.2], [0.0, 2.05, 13.08], [2.05, 0.0, 16.2], [0.0, 2.05, 18.08], [-0.0, 0.0, 19.26], [2.05, 2.05, 19.26], [2.05, 0.0, 20.44], [-0.0, 2.05, 22.29], [4.1, 2.07, 44.34], [2.04, 0.01, 43.26], [4.1, 0.01, 41.78], [2.05, 2.07, 41.77], [4.1, 2.06, 40.3], [2.05, 0.01, 39.24], [4.1, 2.06, 37.11], [2.05, 0.01, 36.07], [4.1, 0.01, 34.59], [2.05, 2.06, 34.59], [4.1, 2.06, 33.11], [2.05, 0.01, 32.07], [4.1, 2.06, 29.94], [2.05, 0.01, 28.9], [4.1, 0.01, 27.43], [2.05, 2.06, 27.43], [4.1, 2.06, 25.96], [2.05, 0.01, 24.91]], "largest_force_eV_per_A": 0.048}, "notes_on_the_results": {"warnings": ["The comparison with measurements had no search of the whole zone, and took every spin–orbit shift from r²SCAN, so it doesn't test how the edges of PbClF are found here."]}, "run_times": ["structure search with the learned potential PET-MAD and D3 (30 atoms): 120 s on 16 vCPUs (AMD EPYC).", "r²SCAN+rVV10 potentials and edges of a bulk crystal in our DFT code, 2 runs (6 atoms): 6 to 8 s each on 16 vCPUs (AMD EPYC, Intel Xeon).", "HSE06 band edges of a bulk crystal in our DFT code (6 atoms): 26 s on 16 vCPUs (AMD EPYC).", "HSE06 band edges of a bulk crystal in our DFT code (6 atoms): 7 s on 16 vCPUs (AMD EPYC).", "r²SCAN+rVV10 relaxation of a slab in our DFT code, 3 runs (12 to 30 atoms): 30 to 71 s each on 16 vCPUs (Intel Xeon).", "r²SCAN+rVV10 single point of a slab in our DFT code, 3 runs (12 to 30 atoms): 10 to 55 s each on 16 vCPUs (Intel Xeon).", "HSE06 band edges of PrOI, at listed points and over the zone, in our DFT code (6 atoms): 24 s on 16 vCPUs (AMD EPYC).", "HSE06 band edges of PbClF, at listed points and over the zone, in our DFT code (6 atoms): 9 s on 16 vCPUs (AMD EPYC).", "HSE06 band edges of PbClF over the zone, without and with spin–orbit coupling, each started from r²SCAN, in our DFT code (6 atoms): 44 s on 16 vCPUs (Intel Xeon)."]}